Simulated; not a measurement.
{"series": "Pairs of Zn on a site of Ga with a defect on a site of Ga in wurtzite GaN, at the charge 0", "what_changes": "the partner", "about": "These values are gathered from the members' own records, and the series may have further members that aren't given here. A pair of members is compared in the methods that have both. The methods disagree on it if two put it in opposite orders, each by more than any stated margin, and it's otherwise too close to tell if one is within that margin. Signs are counted likewise. A percentage is null where the mean size is within the margin. Agreement between methods doesn't show that they're right.", "quantities": [{"quantity": "the relaxation volume, in Å³", "methods_and_checks": ["Plane-wave PAW DFT, from supercells' stresses, with each method on its own lattice. Against measurements, and as a share of their mean size, HSE06 missed the volumes of 12 dopants in Si, Ge, GaAs and diamond by 20% on average, the pressure shifts of 16 levels in Si, Ge, GaAs and InP by 19%, and the traceless dipoles of 6 defects in Si and diamond by 26%, with every clear sign right. Most of those levels' shifts are largely the band's own. No other host was checked, and so no oxide or nitride."], "members": [{"member": "B on a site of Ga", "HSE06": -4.8, "DD-r²SCAN": -4.7, "r²SCAN": -5.4}, {"member": "Cd on a site of Ga", "HSE06": 10.1, "DD-r²SCAN": 10.1, "r²SCAN": 9.2}, {"member": "Fe on a site of Ga", "HSE06": 1.9, "DD-r²SCAN": 2.0, "r²SCAN": 1.1}, {"member": "Ge on a site of Ga", "HSE06": 0.4, "DD-r²SCAN": 0.4, "r²SCAN": 0.4}, {"member": "Mg on a site of Ga", "HSE06": 5.0, "DD-r²SCAN": 5.0, "r²SCAN": 3.9}, {"member": "Mn on a site of Ga", "HSE06": 1.1, "DD-r²SCAN": 1.2, "r²SCAN": 0.8}, {"member": "Si on a site of Ga", "HSE06": -3.9, "DD-r²SCAN": -3.7, "r²SCAN": -4.0}, {"member": "Sn on a site of Ga", "HSE06": 8.0, "DD-r²SCAN": 7.9, "r²SCAN": 8.1}, {"member": "Zn on a site of Ga", "HSE06": 3.4, "DD-r²SCAN": 3.2, "r²SCAN": 2.2}], "agreement": {"margin": 0.7, "all methods": {"on_each_member's_sign": {"agree": 8, "disagree": 0, "too_close_to_tell": 1}, "on_each_pair's_order": {"agree": 33, "disagree": 0, "too_close_to_tell": 3}}, "DD-r²SCAN against HSE06": {"on_each_member's_sign": {"agree": 8, "disagree": 0, "too_close_to_tell": 1}, "on_each_pair's_order": {"agree": 35, "disagree": 0, "too_close_to_tell": 1}, "mean_difference": 0.0222, "mean_absolute_difference_as_percent_of_the_mean_size": 2.1, "mean_absolute_difference_in_changes_between_members_as_percent_of_their_mean_size": 2.3}, "r²SCAN against HSE06": {"on_each_member's_sign": {"agree": 8, "disagree": 0, "too_close_to_tell": 1}, "on_each_pair's_order": {"agree": 33, "disagree": 0, "too_close_to_tell": 3}, "mean_difference": -0.544, "mean_absolute_difference_as_percent_of_the_mean_size": 13.2, "mean_absolute_difference_in_changes_between_members_as_percent_of_their_mean_size": 9.9}}}]}